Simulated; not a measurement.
{"formula": "RaAu2O4", "space_group": "I4_1/a", "property": "orbital make-up of the electronic states", "method": {"name": "r²SCAN, with Löwdin's projections of the states", "program": "our DFT code", "known_error": "In our tests on 61 crystals, our DFT code and VASP agreed within 0.05 eV on a centre and 1 point on a share nine times in ten, but another choice of orbitals often changes a share by 10 to 60% of itself, and typically moves a centre by 0.1 eV, or by 0.3 for an early metal's d and 0.7 for a metal's p."}, "notes": ["Our DFT code projects the states on free atoms' orbitals, made orthogonal by Löwdin's method, and our own script averages over energy, so counts and shares are approximate.", "A shell's centre is the mean energy of the middle 80% of its filled states, over all its element's atoms, and its marks are the means around their 10% and 90% points. Its count includes its share of the bonds, so a formally empty shell has one too.", "What a shell has below the lowest energy that is counted, as in the 2s bands of N, O and F, is left out, so its count can be short.", "Energies are from the valence-band top, and states are counted down to −12 eV. A shell may have gaps between its marks, so its centre is a mean and needn't be a level. Weight in a distant band can pull a mark far out, and the centre too.", "The shares of the highest filled and the lowest empty state are means over any states that are degenerate with them. Those within 0.3 eV can differ, since a flatter band nearby can outweigh that state.", "The rest of the states lies in shells that aren't named, such as most elements' outer s, or in no orbital, as between the atoms. Most metals' empty p shells aren't projected on, so their neighbours' counts and shares take in part of that weight.", "The empty d shell of Ra is projected on for the shares, and not for the counts.", "The d shell of Ra is wide enough to take in part of the neighbours' states, so its weight in the filled states can be too high.", "These states are calculated without spin–orbit coupling, which would split Au 5d.", "The remaining notes are on the crystal's structure and ground state.", "Nearly all the compounds of Ra from which the hull is built are copies of like elements' compounds, so a missing competing phase is likelier than usual.", "In our tests on compounds of Rh, Ir, Pd, Pt or Au with oxygen or a halogen, the gap in r²SCAN was typically 30 to 50% narrower than HSE06's, which may itself be too wide."], "values": {"filled_shells": {"Au 5d": {"electrons_per_atom": 8.8, "centre_eV": -4.02, "lower_mark_eV": -6.4, "upper_mark_eV": -1.2}, "O 2p": {"electrons_per_atom": 5.0, "centre_eV": -2.96, "lower_mark_eV": -6.5, "upper_mark_eV": -0.6}}, "shares_within_0.3_eV_of_the_valence_band_top_percent": {"O 2p": 66, "Au 5d": 29, "Ra 6d": 2, "the rest": 3}, "shares_within_0.3_eV_of_the_conduction_band_bottom_percent": {"O 2p": 45, "Au 5d": 41, "Ra 6d": 4, "the rest": 9}, "shares_of_the_highest_filled_state_percent": {"O 2p": 66, "Au 5d": 28, "Ra 6d": 1, "the rest": 4}, "shares_of_the_lowest_empty_state_percent": {"O 2p": 46, "Au 5d": 40, "Ra 6d": 4, "the rest": 10}}, "structure": {"origin_choice": 2, "cell": {"a": 6.613, "c": 10.279}, "sites": [["Ra", "4a", 0, 0.25, 0.125], ["Au", "8d", 0, 0, 0.5], ["O", "16f", 0.1495, 0.008, 0.3304]], "relaxed_in": "r²SCAN", "starting_structure": "a guess, made by putting other elements into another crystal's structure, with its cell estimated from like compounds, by learned potentials and a fit to DFT's volumes"}, "ground_state": {"method": "r²SCAN", "program": "our DFT code", "energy_above_hull_meV_per_atom": 0, "magnetic_order": "none"}, "run_times": {"this_property": ["Our DFT code, r²SCAN single point with density of states, 2 runs (14 atoms, 5×5×5 k-mesh, 11×11×11 k-mesh for the density of states): 23 to 24 s each on 16 vCPUs (Intel Xeon).", "Of these, the runs added for the analysis of the shells (methods run: r²SCAN) used 6.1 vCPU-minutes.", "Of these, the runs added for the analysis of the band edges (methods run: r²SCAN) used 6.4 vCPU-minutes.", "A calculation may also rest on runs that weren't added for it."]}}